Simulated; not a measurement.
{"material": "amorphous Ge₃₇Ga₁₃S₃₇.₅Te₁₂.₅", "family": "chalcogenide glasses", "design": {"Ge": 37, "As": 0, "Sb": 0, "Si": 0, "Ga": 13, "chalcogens": {"S": 75, "Te": 25}}, "nominal_atomic_percent": {"Ge": 37, "Ga": 13, "S": 37.5, "Te": 12.5}, "method": "One small cell of this glass, which a learned potential quenched from the melt. r²SCAN-D3 in the DFT code relaxed the atoms without spin, in a cell whose volume the potential had set, and HSE06 was run on the result. A gap lies between a cell's highest filled and lowest empty levels at Γ. The gap without tail states leaves about four orbitals per hundred atoms out of each band. The formation energy is from the elements' crystals, with no correction. The quench is many orders of magnitude faster than any real melt's, and the glass has no hydrogen or pores, so a deposited film may be denser or lighter. This composition may crystallise or unmix when it is really melted. In tests r²SCAN-D3 lowered the potential's resting cells by 20 to 75 meV/atom, so the potential's structures are approximate.", "check_against_measurements": "None of these values has been checked against measurements.", "atoms_in_the_cell": {"Ga": 10, "Ge": 29, "S": 30, "Te": 10}, "shows_crystalline_order": false, "formation_energy_ev_per_atom": -0.235, "r2scan_gap_ev": 0.583, "r2scan_gap_without_tail_states_ev": 1.569, "hse06_gap_ev": 0.854, "hse06_gap_without_tail_states_ev": 1.953, "relaxation": {"converged": true, "steps": 11, "energy_change_ev": -1.794, "largest_force_left_ev_per_angstrom": 0.05}, "structure_from_the_learned_potential": {"cubic_cell_side_angstrom": 12.69, "positions_angstrom": {"Ga": [[6.3, 4.268, 1.734], [10.827, 8.044, 0.791], [12.616, 0.429, 5.652], [1.172, 9.092, 11.308], [8.638, 9.596, 10.902], [4.352, 3.637, 4.618], [11.187, 11.664, 12.193], [3.926, 6.042, 12.4], [8.066, 5.876, 11.951], [4.694, 0.228, 5.321]], "Ge": [[4.095, 10.772, 6.455], [5.786, 0.827, 1.643], [3.587, 8.829, 1.907], [7.845, 4.324, 5.461], [5.374, 10.071, 8.658], [9.982, 2.325, 11.099], [9.059, 10.295, 7.11], [11.497, 3.078, 3.45], [1.211, 1.907, 11.389], [12.267, 1.786, 7.692], [6.67, 8.15, 5.001], [9.573, 6.929, 4.068], [2.508, 12.651, 1.47], [2.943, 4.748, 2.97], [6.199, 9.335, 11.088], [5.614, 6.201, 8.993], [11.468, 11.714, 9.795], [4.781, 3.487, 7.784], [12.113, 4.218, 8.305], [9.116, 0.71, 4.87], [1.093, 11.667, 9.014], [10.426, 2.223, 1.248], [5.564, 9.995, 0.763], [3.171, 3.644, 12.253], [3.128, 6.986, 6.395], [1.926, 6.158, 9.806], [6.976, 0.686, 6.127], [11.634, 5.59, 3.196], [7.798, 10.243, 2.378]], "S": [[12.109, 0.714, 0.646], [10.251, 9.855, 9.191], [7.032, 2.787, 7.13], [12.323, 9.768, 0.248], [2.468, 7.804, 0.103], [5.327, 2.771, 0.253], [2.406, 10.862, 10.628], [0.36, 7.852, 9.659], [1.847, 3.547, 1.445], [3.71, 7.576, 8.761], [1.491, 1.265, 8.997], [10.744, 11.906, 5.196], [7.287, 10.393, 4.614], [0.578, 1.83, 3.981], [8.351, 5.021, 1.304], [8.965, 11.375, 12.279], [4.328, 8.85, 5.207], [5.951, 6.965, 11.456], [3.556, 2.135, 6.176], [1.427, 5.041, 7.766], [4.587, 12.012, 0.222], [3.975, 0.877, 3.168], [9.593, 7.59, 11.593], [9.918, 8.873, 2.715], [4.941, 5.392, 6.108], [4.716, 5.958, 1.981], [9.957, 2.826, 5.204], [10.507, 0.888, 8.871], [6.47, 3.142, 3.779], [11.874, 6.073, 1.042]], "Te": [[8.245, 4.079, 10.088], [12.178, 4.003, 10.97], [7.241, 12.08, 8.42], [1.303, 6.554, 3.915], [10.063, 5.848, 7.832], [8.792, 0.285, 2.319], [11.004, 7.852, 6.159], [1.857, 10.516, 2.928], [7.188, 8.218, 7.774], [1.412, 10.885, 6.506]]}}, "structure_relaxed_by_dft": {"cubic_cell_side_angstrom": 12.69, "positions_angstrom": {"Ga": [[6.268, 4.312, 1.632], [10.94, 8.007, 0.755], [12.567, 0.637, 5.665], [1.274, 9.074, 11.204], [8.666, 9.592, 11.095], [4.204, 3.539, 4.419], [11.246, 11.666, 12.299], [4.034, 6.288, 12.361], [8.297, 5.83, 11.969], [4.529, 0.08, 4.931]], "Ge": [[3.987, 10.927, 6.523], [6.055, 0.962, 1.156], [3.387, 8.798, 2.486], [7.71, 4.321, 5.414], [5.406, 9.918, 8.745], [9.992, 2.138, 11.089], [9.204, 10.025, 7.116], [11.297, 3.083, 3.394], [1.442, 1.919, 11.423], [12.238, 1.909, 7.745], [6.397, 8.035, 4.996], [9.631, 7.027, 4.206], [2.809, 0.052, 1.174], [2.94, 4.804, 2.775], [6.228, 9.275, 11.211], [5.651, 6.008, 9.033], [11.366, 11.79, 9.844], [4.562, 3.41, 7.65], [12.064, 4.258, 8.456], [9.027, 0.645, 5.219], [0.933, 11.709, 8.903], [10.302, 1.949, 1.272], [5.563, 9.788, 0.924], [3.275, 3.952, 11.91], [2.812, 6.984, 6.586], [1.863, 6.062, 9.919], [6.747, 0.568, 6.259], [11.607, 5.648, 3.273], [7.968, 10.186, 2.439]], "S": [[12.161, 0.624, 0.839], [10.258, 9.902, 9.295], [6.896, 2.779, 7.065], [12.396, 9.707, 0.126], [2.863, 8.213, 12.668], [5.376, 2.999, 12.624], [2.345, 10.95, 10.419], [0.421, 7.807, 9.595], [1.934, 3.79, 1.086], [3.756, 7.323, 8.99], [1.42, 1.292, 8.951], [10.723, 11.921, 5.653], [7.31, 10.163, 4.662], [0.506, 1.998, 4.002], [8.293, 5.194, 1.413], [9.038, 11.342, 12.484], [4.17, 8.883, 5.362], [6.184, 6.88, 11.333], [3.489, 2.023, 5.941], [1.427, 4.873, 7.893], [4.816, 11.841, 0.093], [4.287, 1.1, 2.791], [9.744, 7.553, 11.559], [9.995, 8.88, 2.676], [4.576, 5.279, 6.086], [4.753, 6.023, 1.957], [9.808, 2.818, 5.267], [10.444, 0.968, 8.828], [6.407, 3.212, 3.685], [11.832, 5.992, 1.075]], "Te": [[8.378, 4.056, 10.065], [12.162, 3.82, 11.087], [7.172, 12.044, 8.555], [1.401, 6.604, 3.863], [10.051, 5.927, 7.986], [8.698, 0.161, 2.688], [11.183, 7.937, 6.243], [1.896, 10.891, 2.86], [7.195, 7.955, 7.696], [1.263, 11.102, 6.338]]}}, "run_times": ["a learned potential's quench at 0.5 K/ps in LAMMPS, 4 melts to a run, 4 runs (400 atoms): 5,882 to 5,922 s each on 4 vCPUs (Intel Xeon).", "a learned potential's quench of 6 small cells in LAMMPS (80 atoms): 228 s on 4 vCPUs (Intel Xeon).", "r²SCAN-D3 relaxation, 6 runs (78 to 83 atoms): 117 to 250 s each on 16 vCPUs (AMD EPYC, Intel Xeon).", "r²SCAN-D3 single point, 6 runs (78 to 83 atoms): 11 to 14 s each on 16 vCPUs (AMD EPYC).", "HSE06 single point, 6 runs (78 to 83 atoms): 21 to 36 s each on 16 vCPUs (AMD EPYC)."]}